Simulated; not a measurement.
{"formula": "La3PtGe3", "space_group": "C2/m", "property": "Bader charges", "method": {"name": "r²SCAN, with Bader's analysis of the density", "program": "our DFT code", "known_error": "In our tests on over 100 crystals, our DFT code's and VASP's mean charges of an element differed by 0.01 e in the median, and by about 0.3 e at most, in perchlorates, where our DFT code's match a calculation with all the electrons."}, "notes": ["Sites are numbered by element in the order of the structure's list, and are given only where an element's atoms differ by 0.05 e or more.", "A Bader charge is not an oxidation state: in a salt it's usually smaller, and in an alloy it also counts how the atoms share the space.", "Our own script averages the atoms' charges, and gives any maximum of the density on a bond between two like atoms of a non-metal or metalloid to those atoms.", "Electrons between the atoms, as in an electride, count as an atom's unless the density has a maximum there.", "The values leave out spin–orbit coupling.", "The remaining notes are on the crystal's structure and ground state.", "r²SCAN can give a metal moments that are too large, or that the real one lacks, and can choose the wrong order."], "caution": "The crystal's structure or ground state is in some doubt; see the notes after the results.", "structure": {"cell": {"a": 11.296, "b": 4.462, "c": 15.265, "beta": 112.96}, "sites": [["La", "4i", 0.0863, 0, 0.3987], ["La", "4i", 0.1009, 0, 0.9243], ["La", "4i", 0.2664, 0, 0.2243], ["Pt", "4i", 0.2135, 0, 0.6318], ["Ge", "4i", 0.3836, 0, 0.4451], ["Ge", "4i", 0.3893, 0, 0.9257], ["Ge", "4i", 0.4429, 0, 0.7722]], "relaxed_in": "r²SCAN", "starting_structure": "a guess, made by putting other elements into a known structure and scaling its cell"}, "values": {"mean_charges_e": {"La": 1.42, "Pt": -1.35, "Ge": -0.96}, "charges_of_unlike_sites_e": {"La1": 1.59, "La2": 1.23, "La3": 1.42, "Ge1": -0.57, "Ge2": -1.22, "Ge3": -1.1}, "mean_basin_volumes_Å3": {"La": 24.1, "Pt": 26.9, "Ge": 26.0}}, "ground_state": {"method": "r²SCAN", "program": "our DFT code", "energy_above_hull_meV_per_atom": 14, "magnetic_order": "ferromagnetic", "kind_of_order_is_decided_in_this_method": false}, "notes_on_the_results": {"notes": ["The remaining notes are on the crystal's structure and ground state.", "The crystal's relaxation moved far from the starting structure.", "The magnetic order is undecided, since the lowest states are too close to rank with confidence."]}, "run_times": {"this_property": ["Our DFT code, r²SCAN single point with Bader charges (14 atoms, 384 k-points, spin-polarised): 2.2 min on 16 vCPUs (AMD EPYC)."]}}